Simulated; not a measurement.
{"formula": "Ta3MoMn8", "space_group": "P3m1", "property": "altermagnetism and spin splitting", "method": {"name": "r²SCAN", "program": "dft", "known_error": "Its classing of a given order agreed with a second analysis for all 137 antiferromagnets in our tests, so it is as sure as the calculated order and structure."}, "notes": ["The values leave out spin–orbit coupling.", "The remaining notes are on the crystal's structure and ground state.", "A non-collinear magnetic order, of which none was calculated, may be lower.", "r²SCAN can give a metal moments that are too large, or that the real one lacks, and can choose the wrong order."], "caution": "The crystal's structure or ground state is in some doubt; see the notes after the results.", "values": {"is_altermagnet": false, "largest_spin_moment_within_a_sphere_μB": 2.82}, "structure": {"cell": {"a": 4.96, "c": 7.961}, "sites": [["Ta", "1a", 0, 0, 0], ["Ta", "1a", 0, 0, 0.3661], ["Ta", "1b", "1/3", "2/3", 0.5076], ["Mo", "1b", "1/3", "2/3", 0.8678], ["Mn", "1c", "2/3", "1/3", 0.4358], ["Mn", "1c", "2/3", "1/3", 0.9352], ["Mn", "3d", 0.4945, 0.5055, 0.185], ["Mn", "3d", 0.8389, 0.1611, 0.6859]], "relaxed_in": "r²SCAN", "starting_structure": "a guess, made by putting other elements into another crystal's structure, and relaxing or resizing it with learned potentials"}, "ground_state": {"method": "r²SCAN", "program": "dft", "energy_above_hull_meV_per_atom": 27, "magnetic_order": "antiferromagnetic"}, "notes_on_the_results": {"notes": ["In the calculated order, spins are opposed in 2/3 of the Mn4–Mn4 pairs at 2.40 Å and in 2/3 of the Mn3–Mn3 pairs at 2.40 Å. An element's sites are numbered as they come in the structure. The real crystal's pattern can be another.", "It isn't an altermagnet, since a translation takes one spin's atoms to the other's, which makes the two spins' bands the same at every k-point. None of the orders that were searched is one.", "The remaining notes are on the crystal's structure and ground state.", "In its magnetic order, a distortion strains the crystal by up to 1.1% and shifts atoms by up to 0.08 Å, which is averaged out in the structure that is given."]}}